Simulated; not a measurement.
{"formula": "La2RuSn2", "space_group": "C2/m", "property": "magnetic ordering temperature, exchange couplings and magnons", "method": {"name": "r²SCAN linear response, with a classical Monte Carlo", "program": "The DFT code and UppASD 6.0.2"}, "notes": ["The spins are turned slightly, with all the electrons free to relax, and the energy is mapped on E = −Σ J e·e over pairs of unit vectors, so a positive J favours parallel spins.", "The model leaves out anisotropy, which can hold a collinear order against a small gain.", "The Curie–Weiss temperature is much rougher than an ordering temperature, and can have the wrong sign where couplings compete.", "A coupling's neighbours are the number of such pairs that an atom of its first site has, on average.", "An element's sites are numbered as they come in the structure.", "The values leave out spin–orbit coupling."], "caution": "Some of these results are doubtful; see the notes after them.", "values": {"curie_temperature_K": null, "mean_field_temperature_K": null, "curie_weiss_temperature_K": 119, "model_keeps_the_order": false, "magnon_bandwidth_meV": null, "mean_spins_with_what_they_induce_μB": {"La2": 0.41}, "chief_couplings": [{"pair": "La2–La2", "distance_Å": 3.77, "neighbours": 1, "J_meV": 3.7}, {"pair": "La2–La2", "distance_Å": 4.14, "neighbours": 2, "J_meV": 9.6}, {"pair": "La2–La2", "distance_Å": 4.7, "neighbours": 2, "J_meV": 3.0}, {"pair": "La2–La2", "distance_Å": 6.02, "neighbours": 2, "J_meV": 0.8}, {"pair": "La2–La2", "distance_Å": 6.34, "neighbours": 4, "J_meV": 0.8}, {"pair": "La2–La2", "distance_Å": 7.82, "neighbours": 2, "J_meV": -0.8}, {"pair": "La2–La2", "distance_Å": 8.86, "neighbours": 1, "J_meV": 1.6}, {"pair": "La2–La2", "distance_Å": 11.57, "neighbours": 2, "J_meV": -0.7}]}, "structure": {"cell": {"a": 11.783, "b": 4.696, "c": 11.538, "beta": 120.52}, "sites": [["La", "4i", -0.0087, 0, 0.1661], ["La", "4i", 0.1856, 0, 0.603], ["Ru", "4i", 0.2764, 0, 0.1167], ["Sn", "4i", 0.3419, 0, 0.9265], ["Sn", "4i", 0.4976, 0, 0.6327]], "relaxed_in": "r²SCAN", "starting_structure": "a guess, made by putting other elements into a structure that a learned potential had relaxed, and scaling its cell"}, "ground_state": {"method": "r²SCAN", "program": "dft", "energy_above_hull_meV_per_atom": 76, "magnetic_order": "ferromagnetic", "kind_of_order_is_decided_in_this_method": false}, "notes_on_the_results": {"notes": ["No d or f shell in it has a moment of over 0.25 μB, so the model takes the atoms with the largest moments for its spins. Such moments needn't act as rigid spins, so its temperatures may be far off.", "In this calculation it is a metal.", "All of one atom's couplings add up to: La2 +30.9 meV. The model fades them out between 12 and 24 Å, and each sum is of the faded ones, though the chief couplings are given whole.", "Cooled in UppASD, the model ends in another collinear order, 4.2 meV per spin below this order. That gain is 21.4% of the cooled state's energy. In that state the La2–La2 pairs at 11.57 Å that are parallel in this order have a mean cosine of −1.00, and the La2–La2 pairs at 12.63 Å that are parallel in this order have a mean cosine of −1.00.", "In a classical Monte Carlo (UppASD) the cooled state orders at 109 K, against 152 K in mean field. Since that state isn't the collinear order that was calculated, neither of its temperatures is given as a value. Couplings from small turns may not hold so far from the calculated order, so they suggest only that turning some spins would lower it. Moments this small change their size as they turn, which the model leaves out, so the temperatures may be wrong by a factor of two or more.", "The response is on a k-mesh of 432 points, with a smearing of 0.1 eV.", "A metal's distant couplings converge slowly. In our test on 142 metals of up to 16 atoms, by the force theorem, a k-mesh 1.5 times as fine, with the couplings faded out by 36 Å, changed the mean-field temperature by a median 1%. It changed those stiffnesses and magnon speeds that we would give as values by a median 3%, and one in ten by over 14%, and it reversed the order's stability against small turns in 9 of the metals.", "The remaining notes are on the crystal's structure and ground state.", "The magnetic order is undecided, since the lowest states are too close to rank with confidence. DFT often gives a metal weak moments that the real one lacks, so this one's may not be real."]}, "run_times": {"this_property": ["r²SCAN single point (10 atoms, 72 k-points, spin-polarised, light settings): 48 s on 4 vCPUs (Intel Xeon).", "r²SCAN single point with exchange couplings (10 atoms, 432 k-points, spin-polarised): 9.5 min on 16 vCPUs (Intel Xeon).", "UppASD, classical Heisenberg Monte Carlo temperature scan with the model's ground state (2 spins and 426 couplings per cell, supercells of some thousands of spins): 4.8 min on 2 vCPUs (AMD EPYC).", "Together these used 2.7 vCPU-hours."]}}